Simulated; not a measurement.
{"series": "Wet etching by HO₂⁻, keeping its O–O bond, with 3 further water molecules: SiF₃ bound to another Si through O", "what_changes": "the group that leaves", "about": "These values are gathered from the members' own records, and the series may have further members that aren't given here. A pair of members is compared in the methods that have both. The methods disagree on it if two put it in opposite orders, each by more than any stated margin, and it's otherwise too close to tell if one is within that margin. Signs are counted likewise. A percentage is null where the mean size is within the margin. Agreement between methods doesn't show that they're right.", "quantities": [{"quantity": "the free-energy barrier at 25 °C, in kJ/mol, as the largest rise from the separate reactants, their complex or an intermediate", "methods_and_checks": ["Each cluster is a free molecule, whose name gives the bond that breaks after a dash, or as atoms 1 and 2 of its SMILES, and one step's rate isn't a film's etch rate. The functionals' values are def2-TZVPD single points by PySCF 2.15.1, in SMD water unless another continuum is named, on B3LYP-D4's structures, which a learned potential proposed, and with B3LYP-D4's vibrations. Any CCSD(T) is Psi4 1.11's DLPNO, with MP2's correction to the basis limit and ωB97M-V's solvation. The separate reactants are the cluster alone, and the etchant with its waters, each at 1 mol/L but for water, which is pure. Every method's barrier is along the path whose top is the lowest found by ωB97M-V, though it may start from a minimum beside that path, and every method's highest free energy is on that same path, which needn't be the lowest by the other methods. These calculations missed their check against measurements. ωB97M-V's barriers are 13 kJ/mol (17%) off on average for molecules in water, and order 49 of 53 clearly different pairs rightly, but its differences are about as far off as the measured ones are large. Against films' etch rates it's 27 kJ/mol (30%) off for Si, Ge and their compounds, and 44 (54%) too low for metals' oxides. It orders only 24 of 35 clear pairs of films rightly, and wrongly makes nitride faster than silica in dilute HF, and Ge slower than Si in H₂O₂."], "members": [{"member": "SiF₃–OSiH₃", "note": "Associative. Its record lists a doubt.", "ωB97M-V": 61.5, "PBE0-D3(BJ)": 59.7, "r²SCAN-D4": 47.0, "LC-ωPBE-D3(BJ)": 56.7, "CCSD(T)": 74.0, "ωB97M-V in C-PCM": 66.9}, {"member": "SiF₃–OSi(OH)₃", "note": "Associative. Its record lists a doubt.", "ωB97M-V": 45.2, "PBE0-D3(BJ)": 48.0, "r²SCAN-D4": 41.6, "LC-ωPBE-D3(BJ)": 42.9, "ωB97M-V in C-PCM": 55.5}], "agreement": {"margin": 4.0, "all methods": {"on_each_member's_sign": {"agree": 2, "disagree": 0}, "on_each_pair's_order": {"agree": 1, "disagree": 0}}, "PBE0-D3(BJ) against ωB97M-V": {"on_each_member's_sign": {"agree": 2, "disagree": 0}, "on_each_pair's_order": {"agree": 1, "disagree": 0}, "mean_difference": 0.5, "mean_absolute_difference_as_percent_of_the_mean_size": 4.3, "mean_absolute_difference_in_changes_between_members_as_percent_of_their_mean_size": 28.2}, "r²SCAN-D4 against ωB97M-V": {"on_each_member's_sign": {"agree": 2, "disagree": 0}, "on_each_pair's_order": {"agree": 1, "disagree": 0}, "mean_difference": -9.05, "mean_absolute_difference_as_percent_of_the_mean_size": 17.0, "mean_absolute_difference_in_changes_between_members_as_percent_of_their_mean_size": 66.9}, "LC-ωPBE-D3(BJ) against ωB97M-V": {"on_each_member's_sign": {"agree": 2, "disagree": 0}, "on_each_pair's_order": {"agree": 1, "disagree": 0}, "mean_difference": -3.55, "mean_absolute_difference_as_percent_of_the_mean_size": 6.7, "mean_absolute_difference_in_changes_between_members_as_percent_of_their_mean_size": 15.3}, "ωB97M-V in C-PCM against ωB97M-V": {"on_each_member's_sign": {"agree": 2, "disagree": 0}, "on_each_pair's_order": {"agree": 1, "disagree": 0}, "mean_difference": 7.85, "mean_absolute_difference_as_percent_of_the_mean_size": 14.7, "mean_absolute_difference_in_changes_between_members_as_percent_of_their_mean_size": 30.1}}}, {"quantity": "the path's highest free energy above the separate reactants at 25 °C, in kJ/mol", "methods_and_checks": ["Each cluster is a free molecule, whose name gives the bond that breaks after a dash, or as atoms 1 and 2 of its SMILES, and one step's rate isn't a film's etch rate. The functionals' values are def2-TZVPD single points by PySCF 2.15.1, in SMD water unless another continuum is named, on B3LYP-D4's structures, which a learned potential proposed, and with B3LYP-D4's vibrations. Any CCSD(T) is Psi4 1.11's DLPNO, with MP2's correction to the basis limit and ωB97M-V's solvation. The separate reactants are the cluster alone, and the etchant with its waters, each at 1 mol/L but for water, which is pure. Every method's barrier is along the path whose top is the lowest found by ωB97M-V, though it may start from a minimum beside that path, and every method's highest free energy is on that same path, which needn't be the lowest by the other methods. These calculations missed their check against measurements. ωB97M-V's barriers are 13 kJ/mol (17%) off on average for molecules in water, and order 49 of 53 clearly different pairs rightly, but its differences are about as far off as the measured ones are large. Against films' etch rates it's 27 kJ/mol (30%) off for Si, Ge and their compounds, and 44 (54%) too low for metals' oxides. It orders only 24 of 35 clear pairs of films rightly, and wrongly makes nitride faster than silica in dilute HF, and Ge slower than Si in H₂O₂."], "members": [{"member": "SiF₃–OSiH₃", "ωB97M-V": 29.8, "PBE0-D3(BJ)": 34.1, "r²SCAN-D4": 27.0, "LC-ωPBE-D3(BJ)": 34.1, "CCSD(T)": 33.1, "ωB97M-V in C-PCM": 33.8}, {"member": "SiF₃–OSi(OH)₃", "ωB97M-V": 0.3, "PBE0-D3(BJ)": -0.8, "r²SCAN-D4": -7.1, "LC-ωPBE-D3(BJ)": 5.7, "ωB97M-V in C-PCM": -5.5}], "agreement": {"margin": 4.0, "all methods": {"on_each_member's_sign": {"agree": 1, "disagree": 1}, "on_each_pair's_order": {"agree": 1, "disagree": 0}}, "PBE0-D3(BJ) against ωB97M-V": {"on_each_member's_sign": {"agree": 1, "disagree": 0, "too_close_to_tell": 1}, "on_each_pair's_order": {"agree": 1, "disagree": 0}, "mean_difference": 1.6, "mean_absolute_difference_as_percent_of_the_mean_size": 17.9, "mean_absolute_difference_in_changes_between_members_as_percent_of_their_mean_size": 18.3}, "r²SCAN-D4 against ωB97M-V": {"on_each_member's_sign": {"agree": 1, "disagree": 0, "too_close_to_tell": 1}, "on_each_pair's_order": {"agree": 1, "disagree": 0}, "mean_difference": -5.1, "mean_absolute_difference_as_percent_of_the_mean_size": 33.9, "mean_absolute_difference_in_changes_between_members_as_percent_of_their_mean_size": 15.6}, "LC-ωPBE-D3(BJ) against ωB97M-V": {"on_each_member's_sign": {"agree": 1, "disagree": 0, "too_close_to_tell": 1}, "on_each_pair's_order": {"agree": 1, "disagree": 0}, "mean_difference": 4.85, "mean_absolute_difference_as_percent_of_the_mean_size": 32.2, "mean_absolute_difference_in_changes_between_members_as_percent_of_their_mean_size": 3.7}, "ωB97M-V in C-PCM against ωB97M-V": {"on_each_member's_sign": {"agree": 1, "disagree": 0, "too_close_to_tell": 1}, "on_each_pair's_order": {"agree": 1, "disagree": 0}, "mean_difference": -0.9, "mean_absolute_difference_as_percent_of_the_mean_size": 32.6, "mean_absolute_difference_in_changes_between_members_as_percent_of_their_mean_size": 33.2}}}]}